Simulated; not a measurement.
{"formula": "YAuAs2", "space_group": "Cmce", "property": "plasma frequency and Fermi velocity", "method": {"name": "r²SCAN", "program": "The DFT code and BoltzTraP2 26.3.1", "known_error": "In our tests on 28 metals, its plasma frequencies missed the measured ones by 13% in the median and were mostly too high, most of all in the magnets Fe and FeSn, at 1.7 and 2.6 times the measured."}, "notes": ["BoltzTraP2 interpolated the bands from 845 irreducible k-points. The sums over the Fermi surface are at 300 K, without spin–orbit coupling. The plasma frequency is Drude's, unscreened. All electrons are taken to have one mean free path λ, which isn't calculated. Correlations that make electrons heavier are left out."], "values": {"plasma_frequency_eV": 3.49, "rms_fermi_velocity_1e5_m_per_s": 8.2, "resistivity_times_mean_free_path_1e-16_ohm_m2": 37.0, "lowest_plasma_frequency_eV": 1.19, "highest_plasma_frequency_eV": 5.53, "resistivity_times_mean_free_path_along_best_axis_1e-16_ohm_m2": 16.5, "resistivity_times_mean_free_path_along_worst_axis_1e-16_ohm_m2": 199}, "structure": {"cell": {"a": 5.647, "b": 5.657, "c": 20.595}, "sites": [["Y", "8f", 0, 0.2381, 0.1155], ["Au", "8e", 0.25, 0.4576, 0.25], ["As", "8d", 0.2754, 0, 0], ["As", "8f", 0, 0.24, 0.3454]], "relaxed_in": "r²SCAN", "starting_structure": "a guess, made by putting other elements into another crystal's structure, and relaxing or resizing it with learned potentials"}, "ground_state": {"method": "r²SCAN", "program": "dft", "energy_above_hull_meV_per_atom": 101, "magnetic_order": "none"}, "notes_on_the_results": {"notes": ["The plasma frequency is 5.53 eV along b, 2.14 along a and 1.19 along c, with a root mean square of 3.49. On their own k-mesh, these sums have 0.14 states per eV and atom at the Fermi level.", "The resistivity times λ is 16.5 × 10⁻¹⁶ Ω m² along b, 64.9 along a and 199 along c, with a harmonic mean of 37.0."]}, "run_times": {"this_property": ["r²SCAN single point with band energies, 7 runs (16 atoms, 128 k-points): from 18 s (bands at 62 k-points) to 93 s (bands at 845 k-points) on 16 vCPUs (Intel Xeon), summing to 6.5 min.", "BoltzTraP2, band interpolation and Boltzmann transport, 4 runs (16 atoms, 8 bands): from 5 s (62 irreducible k-points) to 8 s (845 irreducible k-points) on 4 vCPUs (AMD EPYC), summing to 23 s.", "Together these used 1.8 vCPU-hours."]}}